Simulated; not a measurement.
{"title": "Ordered monolayers of R–SH (R = 12,12,12-trifluorododecyl) on bare monoclinic HfO₂(001)", "method": "Plane-wave PAW DFT in VASP 6.6.1, at 0 K with no vibrations. rev-vdW-DF2 relaxed the structures, and r²SCAN+rVV10, optB88-vdW and BEEF-vdW are single points on those. The three vdW-DFs use VASP's recommended PAW datasets at 500 eV, and r²SCAN+rVV10 harder ones at 600 eV. The single points have real-space projectors, a dipole correction and on a metal a finer mesh of k-points than the relaxations. Smearing is Gaussian, of 0.15 eV on a metal and otherwise 0.03, and energies are extrapolated to none. At each density, rigid molecules with extended chains were packed from random starts, the learned potential PET-MAD-S with D3 relaxed and varied the best of those, and DFT relaxed the lowest few. The free molecule is the lowest of up to four conformers, with its chain extended. A second search on the potential began from the lowest arrangements of the heads and their protons that it had found with ethyl tails. Where a layer seemed to lie too high it had a further start, which was built from a like layer with another tail or on a like face, or came from a longer search on the potential.", "known_errors": "This kind of calculation missed our marks against measured monolayers, each of which was compared at its measured density, or else at the one with the lowest energy per molecule. For 33 layers the change of work function was off by 0.5 to 0.6 eV (69 to 87%, by the functional), mostly too negative, which is about as poor as guessing one value. Only 8 of those were measured from a clean face, and there rev-vdW-DF2 was off by 0.4 eV (56%). The tilts of 22 were off by 23° (109%), mostly too large. The thicknesses of 13 were off by 18%, and the densities of 18 by 19%, both mostly too small. The energies are unchecked. A second, harder search of 55 random layers found a packing over 0.1 eV lower for 3 of them, by up to 0.3 eV (16%). It moved their changes of work function, which depend strongly on the packing, by about 0.14 eV (12%) on average, and by up to 1.6 eV. Finer k-points moved 16 layers' energies by at most 0.02 eV (0.3% on average). The layer is a perfect crystal with at most three molecules in its cell, on a flat face. So small a cell can space the heads unevenly, which overstates a layer's crowding. A real layer has disordered chains, domains and pinholes, and may rebuild the face, as thiolates do on Cu, Ag and Au by binding adatoms. The search started from the stated form of the head, with acidic protons free to move, so another form may be lower. No barrier to forming the layer, or to its falling apart, was calculated. The energies leave out the entropy that a gas loses on binding, and any solvent, so they don't by themselves say which density forms. ", "face": {"name": "bare monoclinic HfO₂(001)", "made": "The slab was cut from the bulk crystal, with 4 trilayers, of which the lowest is held. Its back is bare and relaxed. It keeps the lattice constants of r²SCAN+rVV10, and was relaxed again in each layer's own cell.", "reference": "In some cells the clean face takes another form, which in rev-vdW-DF2 lowers its energy by 0.26 eV per nm², and changes its work function by +0.32 eV. The energies and changes of work function all count from that form, whose gain per area and vacuum level are from runs in one such cell."}, "molecule": {"formula": "C₁₂H₂₃F₃S", "smiles": "SCCCCCCCCCCCC(F)(F)F", "R": "12,12,12-trifluorododecyl"}, "equation": "R–SH → RS* + H*", "notation": "* marks what is on the face, and a negative energy is downhill from the clean face and the gas. The H* is on one of the face's anions. A tilt is from the face's normal, and the thickness runs from the clean face's highest atom to each molecule's highest, both other than H, and is averaged over the cell's molecules. The change of work function is that of the vacuum level over the face, against that under the slab. It leaves out band bending.", "layers": [{"molecules_per_nm²": 3.79, "area_per_molecule_Å²": 26.4, "molecules_in_the_cell": 1, "k_points": "3×3", "energy_of_the_equation_per_molecule_eV": {"rev-vdW-DF2": -2.4, "r²SCAN+rVV10": -2.69, "optB88-vdW": -2.89, "BEEF-vdW": -1.67}, "energy_per_area_in_rev-vdW-DF2_eV_per_nm²": -9.1, "change_of_work_function_eV": {"rev-vdW-DF2": 0.29, "r²SCAN+rVV10": 0.33, "optB88-vdW": 0.31, "BEEF-vdW": 0.37}, "tilt_of_each_tail_degrees": [49], "thickness_Å": 12.4, "gauche_bonds_within_the_cell's_tails": 0, "each_molecule's_bonds_to_the_face_Å": ["S–Hf 2.60, S–Hf 2.99"], "packings_relaxed_with_the_potential": 174, "DFT's_other_packings_above_it_eV_per_molecule": [0.04, 0.04, 0.2]}, {"molecules_per_nm²": 2.53, "area_per_molecule_Å²": 39.6, "molecules_in_the_cell": 2, "k_points": "2×3", "energy_of_the_equation_per_molecule_eV": {"rev-vdW-DF2": -2.38, "r²SCAN+rVV10": -2.64, "optB88-vdW": -2.87, "BEEF-vdW": -1.89}, "energy_per_area_in_rev-vdW-DF2_eV_per_nm²": -6.0, "change_of_work_function_eV": {"rev-vdW-DF2": -0.62, "r²SCAN+rVV10": -0.59, "optB88-vdW": -0.61, "BEEF-vdW": -0.55}, "tilt_of_each_tail_degrees": [64, 62], "thickness_Å": 9.4, "gauche_bonds_within_the_cell's_tails": 0, "each_molecule's_bonds_to_the_face_Å": ["S–Hf 2.51, S–Hf 3.39", "S–Hf 2.47"], "packings_relaxed_with_the_potential": 417, "DFT's_other_packings_above_it_eV_per_molecule": [0.01, 0.07, 0.11], "notes_on_the_results": {"doubts": ["One of the face's O has moved by 2.2 Å under the layer, and the values include that change of the face."]}}], "between_the_densities": {"molecules_per_nm²_with_the_lowest_energy_per_molecule": {"rev-vdW-DF2": 3.79, "r²SCAN+rVV10": 3.79, "optB88-vdW": 3.79, "BEEF-vdW": 2.53}, "one_density_is_within_0.05_eV_of_the_lowest_in_every_method": false, "energy_of_each_added_molecule_eV": {"from 2.53 to 3.79 per nm²": {"rev-vdW-DF2": -2.5, "r²SCAN+rVV10": -2.8, "optB88-vdW": -2.9, "BEEF-vdW": -1.2}}, "note": "An added molecule's energy is a small difference between two layers, which magnifies their errors several times."}, "structure_of_one_layer": {"molecules_per_nm²": 3.79, "cell_Å": [[5.089, 0.0, 0.0], [0.0, 5.184, 0.0], [0.0, 0.0, 48.0]], "atoms_Å": ["O 4.04 3.69 1.00 held", "O 1.29 1.03 1.26 held", "Hf 2.81 4.95 1.89 held", "Hf 0.11 2.40 2.10 held", "O 1.55 3.67 2.67 held", "O 3.63 1.30 3.00 held", "O 3.94 3.97 3.57", "O 0.85 1.62 4.02", "Hf 2.48 2.81 4.46", "Hf 4.74 0.22 4.83", "O 1.27 4.22 5.25", "O 3.17 1.30 5.75", "O 3.62 3.83 6.15", "O 0.40 0.92 6.73", "Hf 2.08 4.96 7.08", "Hf 4.30 2.37 7.50", "O 0.90 3.50 7.84", "O 2.77 1.25 8.41", "O 3.22 3.91 8.78", "O -0.03 1.73 9.43", "Hf 1.61 2.89 9.75", "Hf 3.95 0.15 10.04", "O 0.53 4.37 10.44", "O 2.46 1.37 10.95", "S 3.04 4.05 12.10", "C 4.38 2.97 12.72", "C 3.99 2.13 13.94", "C 5.18 1.30 14.42", "C 4.86 0.36 15.57", "C 6.10 -0.39 16.07", "C 5.83 -1.37 17.21", "C 7.10 -2.05 17.72", "C 6.86 -3.03 18.88", "C 8.16 -3.66 19.37", "C 7.99 -4.60 20.56", "C 9.34 -5.09 21.07", "C 9.26 -6.01 22.26", "F 10.49 -6.49 22.61", "F 8.73 -5.41 23.36", "F 8.47 -7.11 22.00", "H 5.25 3.60 12.96", "H 4.69 2.30 11.90", "H 3.15 1.45 13.70", "H 3.63 2.79 14.75", "H 5.57 0.70 13.57", "H 6.00 1.98 14.71", "H 4.42 0.93 16.41", "H 4.09 -0.36 15.26", "H 6.86 0.35 16.40", "H 6.56 -0.93 15.22", "H 5.34 -0.83 18.04", "H 5.10 -2.14 16.88", "H 7.59 -2.58 16.88", "H 7.82 -1.27 18.05", "H 6.38 -2.50 19.72", "H 6.16 -3.82 18.56", "H 8.87 -2.86 19.65", "H 8.64 -4.21 18.53", "H 7.45 -4.09 21.37", "H 7.37 -5.47 20.27", "H 9.89 -5.63 20.28", "H 9.96 -4.23 21.38", "H 2.33 1.30 11.91"]}, "run_times": ["rev-vdW-DF2 relaxation of a molecule in VASP, with the learned potential PET-MAD-S choosing the steps, 2 runs (39 atoms): 361 to 436 s each on 32 vCPUs (AMD EPYC).", "single points of a molecule in VASP, in rev-vdW-DF2, optB88-vdW, BEEF-vdW (39 atoms): 687 s on 32 vCPUs (AMD EPYC).", "single points of a molecule in VASP, in r²SCAN+rVV10 (39 atoms): 349 s on 32 vCPUs (AMD EPYC).", "search over packings with the learned potential PET-MAD-S and D3, 6 runs (33 to 63 atoms): 91 to 327 s each on 16 vCPUs (AMD EPYC, Intel Xeon).", "rev-vdW-DF2 relaxation in VASP, with the learned potential PET-MAD-S choosing the steps, 10 runs (63 to 150 atoms): 207 to 2,299 s each on 32 vCPUs (AMD EPYC, Intel Xeon).", "rev-vdW-DF2 relaxation in VASP, with the learned potential PET-MAD-S choosing the steps, 2 runs (24 atoms): 178 to 836 s each on 16 vCPUs (AMD EPYC, Intel Xeon).", "single points in VASP, in rev-vdW-DF2, optB88-vdW, BEEF-vdW, 3 runs (63 to 150 atoms): 222 to 1,539 s each on 32 vCPUs (AMD EPYC, Intel Xeon).", "single points in VASP, in r²SCAN+rVV10, 4 runs (24 to 150 atoms): 299 to 2,271 s each on 32 vCPUs (AMD EPYC).", "single points in VASP, in rev-vdW-DF2, with spin, 2 runs (63 to 150 atoms): 370 to 1,496 s each on 32 vCPUs (AMD EPYC).", "single points in VASP, in rev-vdW-DF2, optB88-vdW, BEEF-vdW (24 atoms): 341 s on 16 vCPUs (AMD EPYC).", "search over packings with the learned potential PET-MAD-S and D3, 6 runs (90 to 150 atoms): 448 to 1,468 s each on 32 vCPUs (AMD EPYC, Intel Xeon)."]}